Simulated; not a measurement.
{"formula": "Fr2SeO3", "space_group": "P-3m1", "property": "effective masses", "method": {"name": "r²SCAN+rVV10 without spin–orbit coupling or phonons, as the bare bands' conductivity masses, averaged over each edge's carriers at 300 K", "program": "The DFT code and BoltzTraP2 26.3.1", "known_error": "In our tests against HSE06 with spin–orbit coupling, r²SCAN's mean masses were 8% off for the electrons of 12 semiconductors and 13% off for the holes of nine, which were mostly too light."}, "notes": ["A carrier's mass is the harmonic mean over directions.", "The distance to the next band is the least at one k-point, among the states within 0.1 eV of the edge.", "Spin–orbit coupling on its heavy atoms can change the masses markedly.", "The remaining notes are on the crystal's structure and ground state.", "Nearly all the compounds of Fr from which the hull is built are copies of like elements' compounds, so a missing competing phase is likelier than usual.", "The gap in r²SCAN+rVV10 is typically 20 to 30% too narrow, by our tests."], "structure": {"cell": {"a": 6.684, "c": 7.971}, "sites": [["Fr", "1a", 0, 0, 0], ["Fr", "1b", 0, 0, 0.5], ["Fr", "2d", "1/3", "2/3", 0.1569], ["O", "6i", 0.2008, 0.7992, 0.7701], ["Se", "2d", "1/3", "2/3", 0.6793]], "relaxed_in": "r²SCAN+rVV10", "starting_structure": "a guess, made by putting other elements into another crystal's structure, with its cell estimated from like compounds, by learned potentials and a fit to DFT's volumes"}, "values": {"electron_mass_mₑ": 2.5, "electron_masses_by_direction_mₑ": {"in the ab plane": 2.3, "along c": 3.2}, "electron_density_of_states_mass_mₑ": 5.1, "effective_density_of_conduction_states_at_300_K_per_cm3": 2.9e+20, "conduction_bottom_at": "K", "distance_to_the_next_conduction_band_eV": 0.2, "hole_mass_mₑ": 2.7, "hole_masses_by_direction_mₑ": {"in the ab plane": 3.9, "along c": 1.7}, "hole_density_of_states_mass_mₑ": 5.1, "effective_density_of_valence_states_at_300_K_per_cm3": 2.9e+20, "valence_top_at": "L", "distance_to_the_next_valence_band_eV": 0.05}, "ground_state": {"method": "r²SCAN+rVV10", "program": "dft", "energy_above_hull_meV_per_atom": 0, "magnetic_order": "none"}, "run_times": {"this_property": ["r²SCAN+rVV10 single point with band energies (12 atoms, 36 k-points, bands at 27 k-points): 51 s on 4 vCPUs (Intel Xeon).", "r²SCAN+rVV10 single point with band energies, 4 runs (12 atoms, 36 k-points): from 20 s (bands at 171 k-points) to 41 s (bands at 320 k-points) on 16 vCPUs, summing to 2.0 min.", "BoltzTraP2, band interpolation and Boltzmann transport (12 atoms, 5 bands, 335 irreducible k-points): 5 s on 4 vCPUs (AMD EPYC).", "Together these used 36 vCPU-minutes."]}}